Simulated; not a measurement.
{"material": "amorphous Si₆₉Sr₃₁ oxynitride with 28% N", "family": "silicate, aluminate and oxynitride glasses", "design": {"Al": 0, "Mg": 0, "Sr": 31, "La": 0, "Y": 0, "Sc": 0, "Ta": 0, "Ti": 0, "nitrogen": 28}, "nominal_atomic_percent": {"Si": 27.8, "Sr": 12.49, "O": 43.0, "N": 16.72}, "method": "One small cell of this glass, which a learned potential quenched from the melt. r²SCAN in the DFT code relaxed the atoms without spin, in a cell whose volume the potential had set, and HSE06 was run on the result. A gap lies between a cell's highest filled and lowest empty levels at Γ, so tail and defect states count. The formation energy is from the elements' crystals and O₂ and N₂ molecules, with no correction. The quench is many orders of magnitude faster than any real melt's, and the glass has no hydrogen or pores, so a deposited film may be denser or lighter. This composition may crystallise, unmix or lose nitrogen when it is really melted.", "check_against_measurements": "None of these values has been checked against measurements.", "atoms_in_the_cell": {"N": 14, "O": 35, "Si": 23, "Sr": 10}, "shows_crystalline_order": false, "formation_energy_ev_per_atom": -2.449, "r2scan_gap_ev": 3.37, "hse06_gap_ev": 4.289, "relaxation": {"converged": true, "steps": 7, "energy_change_ev": -0.151, "largest_force_left_ev_per_angstrom": 0.046}, "structure_from_the_learned_potential": {"cubic_cell_side_angstrom": 10.529, "positions_angstrom": {"N": [[4.861, 4.492, 6.763], [3.383, 1.643, 0.562], [5.929, 4.001, 4.068], [2.466, 6.897, 0.049], [1.102, 5.712, 8.418], [7.378, 3.346, 6.582], [6.647, 9.965, 4.222], [9.584, 0.502, 10.416], [3.844, 3.95, 2.23], [9.887, 3.496, 10.31], [5.197, 2.863, 9.362], [4.949, 8.219, 10.07], [2.86, 3.231, 7.573], [2.977, 7.798, 7.877]], "O": [[1.727, 0.826, 6.618], [10.307, 8.355, 0.312], [0.925, 1.759, 9.07], [3.342, 3.443, 4.753], [4.974, 1.558, 3.362], [2.109, 4.194, 0.007], [6.947, 5.864, 5.744], [7.78, 2.277, 9.891], [7.251, 0.507, 6.776], [0.274, 5.419, 1.506], [0.009, 3.753, 4.676], [6.772, 4.981, 9.84], [2.22, 9.281, 10.189], [5.629, 0.312, 9.899], [9.539, 9.166, 8.432], [3.764, 7.101, 3.14], [7.648, 9.01, 10.414], [9.049, 1.639, 5.336], [3.889, 5.231, 9.172], [3.47, 0.862, 8.511], [8.396, 3.234, 3.174], [8.567, 8.829, 6.038], [5.964, 9.962, 1.703], [7.235, 5.709, 2.329], [2.322, 5.622, 6.045], [2.109, 8.619, 4.743], [10.191, 1.312, 3.181], [5.921, 8.722, 6.459], [6.568, 3.347, 1.368], [1.732, 8.606, 2.142], [1.359, 2.983, 1.817], [3.935, 9.75, 3.369], [0.312, 7.59, 6.666], [8.601, 6.769, 7.98], [9.262, 2.004, 7.87]], "Si": [[2.927, 3.095, 1.16], [4.517, 3.159, 3.556], [8.117, 1.896, 6.693], [4.388, 1.377, 9.796], [4.337, 3.864, 8.308], [7.081, 4.16, 2.764], [9.242, 9.477, 10.006], [0.518, 4.013, 0.785], [6.671, 3.396, 10.17], [3.239, 4.21, 6.202], [7.066, 9.694, 5.844], [9.341, 8.01, 7.301], [1.725, 6.789, 7.267], [5.403, 10.477, 3.219], [9.621, 1.996, 9.505], [5.989, 9.432, 0.09], [2.902, 8.449, 3.369], [6.349, 4.355, 5.783], [3.321, 8.149, 9.515], [2.091, 1.679, 7.94], [1.422, 8.139, 0.586], [9.646, 2.56, 4.084], [2.275, 5.543, 9.547]], "Sr": [[6.188, 7.279, 4.069], [8.828, 6.073, 0.116], [6.035, 6.757, 7.932], [0.207, 10.191, 5.187], [4.882, 5.972, 1.009], [1.71, 5.175, 3.537], [1.191, 0.586, 1.178], [9.634, 4.63, 7.039], [3.643, 9.746, 6.415], [8.012, 1.168, 1.679]]}}, "structure_relaxed_by_dft": {"cubic_cell_side_angstrom": 10.529, "positions_angstrom": {"N": [[4.87, 4.529, 6.768], [3.408, 1.611, 0.588], [5.932, 4.001, 4.077], [2.48, 6.901, 0.05], [1.1, 5.7, 8.451], [7.386, 3.347, 6.588], [6.645, 9.976, 4.227], [9.585, 0.514, 10.414], [3.815, 3.951, 2.248], [9.874, 3.509, 10.281], [5.175, 2.884, 9.383], [4.956, 8.23, 10.076], [2.863, 3.247, 7.576], [2.979, 7.802, 7.886]], "O": [[1.738, 0.861, 6.603], [10.307, 8.37, 0.303], [0.922, 1.777, 9.063], [3.344, 3.456, 4.768], [4.952, 1.553, 3.376], [2.124, 4.178, 0.021], [6.966, 5.856, 5.744], [7.759, 2.267, 9.885], [7.246, 0.482, 6.794], [0.269, 5.382, 1.505], [10.518, 3.743, 4.695], [6.789, 4.98, 9.829], [2.234, 9.282, 10.197], [5.624, 0.319, 9.857], [9.546, 9.158, 8.42], [3.734, 7.09, 3.145], [7.644, 9.038, 10.395], [9.021, 1.623, 5.33], [3.906, 5.247, 9.172], [3.453, 0.882, 8.512], [8.397, 3.259, 3.18], [8.581, 8.819, 6.03], [5.975, 10.0, 1.684], [7.222, 5.716, 2.336], [2.321, 5.639, 6.06], [2.1, 8.697, 4.72], [10.17, 1.318, 3.169], [5.94, 8.688, 6.436], [6.573, 3.355, 1.371], [1.71, 8.593, 2.138], [1.347, 2.946, 1.798], [3.962, 9.718, 3.331], [0.32, 7.553, 6.675], [8.605, 6.758, 7.976], [9.263, 1.989, 7.851]], "Si": [[2.933, 3.063, 1.175], [4.523, 3.164, 3.567], [8.095, 1.881, 6.69], [4.385, 1.381, 9.787], [4.337, 3.869, 8.302], [7.081, 4.163, 2.763], [9.244, 9.497, 9.98], [0.524, 3.983, 0.765], [6.664, 3.402, 10.165], [3.245, 4.232, 6.211], [7.069, 9.686, 5.847], [9.351, 7.993, 7.293], [1.722, 6.775, 7.306], [5.41, 10.479, 3.209], [9.615, 1.998, 9.484], [5.987, 9.463, 0.078], [2.898, 8.452, 3.359], [6.362, 4.357, 5.788], [3.326, 8.15, 9.523], [2.076, 1.696, 7.936], [1.422, 8.142, 0.575], [9.63, 2.553, 4.093], [2.295, 5.525, 9.568]], "Sr": [[6.175, 7.265, 4.1], [8.866, 6.016, 0.08], [6.057, 6.742, 7.924], [0.194, 10.238, 5.225], [4.879, 5.961, 1.031], [1.687, 5.14, 3.534], [1.195, 0.58, 1.161], [9.657, 4.571, 7.062], [3.653, 9.78, 6.44], [8.005, 1.214, 1.68]]}}, "run_times": ["a learned potential's quench at 7 K/ps in LAMMPS, 4 melts to a run, 4 runs (397 to 402 atoms): 3,957 to 4,118 s each on 4 vCPUs (AMD EPYC).", "a learned potential's quench of 6 small cells in LAMMPS (82 atoms): 270 s on 4 vCPUs (AMD EPYC).", "r²SCAN relaxation, 6 runs (77 to 84 atoms): 28 to 81 s each on 16 vCPUs (AMD EPYC).", "r²SCAN single point, 6 runs (77 to 84 atoms): 6 to 12 s each on 16 vCPUs (AMD EPYC).", "HSE06 single point, 6 runs (77 to 84 atoms): 19 to 27 s each on 16 vCPUs (AMD EPYC, Intel Xeon)."]}